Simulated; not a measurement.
{"formula": "RbTlTeSe4", "space_group": "Cm", "property": "band gap", "method": {"name": "HSE06, without phonons or spin–orbit coupling, but for the values that name the coupling", "program": "dft", "known_error": "In our tests on 150 semiconductors to which it gave 1 to 4 eV, HSE06 missed the measured gap by 0.3 eV on average, and was up to about 1 eV too narrow in ionic ones."}, "notes": ["HSE06's band edges were sought on its k-mesh, at points where the ground state's bands lie at or near their edges, and where its own levels pointed to a narrower gap. So a place that symmetry doesn't fix is usually taken from those bands, and is only rough.", "The change that spin–orbit coupling makes to the gap is from HSE06 made self-consistent with it.", "In our tests on 16 gaps under 4 eV, HSE06 with the coupling was 0.2 eV narrower than measured on average, and it can be 1 eV narrower in an ionic crystal.", "Coordinates of k are in the reciprocal axes of the conventional cell."], "values": {"band_gap_eV": 1.34, "gap_type": "indirect", "valence_top_at": "near k = (0.18, 0.34, −0.3)", "conduction_bottom_at": "near k = (1, 0.43, −0.5)", "least_direct_gap_eV": 1.53, "least_direct_gap_at": "near k = (0.46, 0, 0.28)", "band_gap_with_spin_orbit_eV": 1.27, "least_direct_gap_with_spin_orbit_eV": 1.47}, "structure": {"cell": {"a": 10.76, "b": 8.53, "c": 5.177, "beta": 116.24}, "sites": [["Rb", "2a", 0, 0, 0], ["Tl", "2a", 0.3589, 0, 0.6734], ["Te", "2a", 0.6719, 0, 0.3176], ["Se", "4b", 0.0795, 0.2661, 0.5787], ["Se", "4b", 0.2581, 0.2579, 0.0592]], "relaxed_in": "r²SCAN+rVV10", "starting_structure": "a guess, made by putting other elements into another crystal's structure, and relaxing or resizing it with learned potentials"}, "ground_state": {"method": "r²SCAN+rVV10", "program": "dft", "energy_above_hull_meV_per_atom": 3, "band_gap_eV": 0.9, "band_gap_with_spin_orbit_eV": 0.85, "magnetic_order": "none"}, "run_times": {"this_property": ["HSE06 single point with band energies, 2 runs (7 atoms): 21 s (24 k-points, bands at 3 k-points) and 55 s (90 k-points, bands at 12 k-points) on 16 vCPUs (Intel Xeon).", "HSE06+SOC single point with band energies (7 atoms, 24 k-points, bands at 3 k-points): 1.7 min on 16 vCPUs (AMD EPYC).", "Together these used 47 vCPU-minutes."]}}